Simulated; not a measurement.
{"film": "amorphous In–Al–Zn oxide (In:Al:Zn = 3:1:2)", "defect": "an oxygen vacancy", "series": "Oxygen vacancies in amorphous In–Al–Zn oxide (In:Al:Zn = 3:1:2), from site to site", "method": "Plane-wave PAW DFT in our DFT code, at the one k-point (¼, ¼, ¼) and at the film's own fixed lattice. r²SCAN found the structures, with the middle of a smooth cutoff at 330 eV in the searches and then at 540 eV. HSE06, DD-PBE0 and HISS are single points at those structures, at 510 eV. DD-PBE0 has 1/ε∞ = 0.274 of exact exchange, by the film's calculated ε∞, and HISS is a double range-separated hybrid. An even number of electrons was relaxed without spin, and then tested for a lower magnetic state in r²SCAN, but in the hybrids only at saddles with a narrow gap. \"HSE06, relaxed\" is no single point, but has each structure converged again in HSE06. At each charge DFT relaxed starting structures about the site, and for a full shell that stayed there a learned potential proposed more. The lowest form at the site was taken, which needn't be the lowest in the cell. Where hops were searched, it then settled, step by step, into any lower minimum that it reaches with its electrons kept, either over less than 0.2 eV or, if that minimum is no hop away, by a way no higher than its lowest hop. Values are for the settled form unless they say otherwise. A vacancy lies at that O site of the perfect film which is left over when all O are matched to those by the least movement, so it can move while trapped electrons stay on some of the same metals. An ionised one often settles at another site, and its main level then includes that move. Annealing, which wasn't done, would let an ionised one find lower sites and the glass close up further about it, and so raise its levels. Where no other start held two electrons, some moved metals or an O by 1 to 3 Å to make room for them, and how fast such a form arises is unknown. A hop moves an O or H by over 1.5 Å to another site, or changes what an H is bonded to. It keeps any trapped electrons at every minimum and saddle on its way, and in r²SCAN has a barrier back of at least 0.15 eV. Its barrier is r²SCAN's highest saddle over the start, with no zero-point energy or correction for images. Where it has several, those within 0.1 eV of that one were tested too, and some lower ones, as where its prefactor is large. Its rate adds the waiting time over any of them that lengthens the wait by a quarter or more in some method. An untested one may still be the slowest. A rate is along that one way, and counts no time in any minimum but the start. A hop's end may fall further. A single hop may be undone, so these aren't the activation energies of diffusion. Climbing-image nudged elastic bands (NEBs) ran towards the likeliest neighbouring minima. A saddle was sought at each hump, and any that converged was relaxed down both sides, until saddles, or NEBs with no hump, joined the two ends, or a few rounds had run. The lowest hops found are given, with each sort of end in turn. Rates are from harmonic transition-state theory with quantum modes and no thermal expansion, times Skodje and Truhlar's tunnelling factor for a parabolic barrier. A prefactor is one saddle's rate divided by exp(−barrier/kT), so it includes the zero-point energy, which the barrier leaves out. Every method's rate has r²SCAN's prefactor, in which any other mode within 15 cm⁻¹ of zero counts as 15. The modes are the whole cell's, at the lower cutoff. Structures and charges are r²SCAN's. A metal counts as bonded to O and to H within 2.65 and 2.45 Å for In, 2.35 and 2.2 Å for Al and 2.5 and 2.25 Å for Zn. A bond to O is broken or made if it passes that by 0.15 Å on both sides. Coordinates are in Å from the O, the vacant site, the H or the middle of two H.", "film's_making": "The film is modelled by 6 cubic and periodic cells of 154 atoms, with no surface and no hydrogen of their own. They're fully oxidised (In at +3, Al at +3, Zn at +2), so no cation dopes them, and they have no carriers. A learned potential cooled each from a melt, at 30 K/ps from 1,900 to 700 K, at no pressure. Its cations began mixed at random, and cells so small can't show whether they would separate. r²SCAN relaxed the cells to zero pressure, though a cube keeps a shear stress, mostly of 1 to 2 GPa, and aged them: it put a vacancy (neutral, and +2) or a proton at each O, or a hydride beside each metal atom, relaxed, undid that and relaxed again, and kept forms that were over 0.04 eV lower with no O–O or metal–metal bond. A wider search can still find lower ones. A sputtered or ALD film isn't made so, and its structure may differ.", "known_errors": "A random sample of defects was repeated, across some tens of amorphous oxides of In or Sn with various other cations. At the same structures, 55 r²SCAN barriers differed in VASP by 0.04 eV (root mean square; 5% of their mean). Against the RPA at the same structures, 227 barriers differed by 14% of their mean in r²SCAN, 8% in HSE06, 7% in DD-PBE0 and 18% in HISS (root mean squares). On average r²SCAN's were 7% lower, and HISS's 7% higher. The following tests are of the same methods in amorphous In–Ga–Zn oxides, and not in this film. At 34 sites r²SCAN's search was repeated with twice the effort and another seed. Of their 50 lowest barriers, 37 stayed within 0.05 eV. The rest moved by a median of 24%, and three several-fold, mostly as the defect began in another form. At the full cutoff and with opposite finite differences, 12 hops' r²SCAN prefactors moved by 0.08 of a decade (root mean square; 20%), but the harmonic approximation itself wasn't tested. Converged again in cells eight times as large, in r²SCAN at the lower cutoff, 61 barriers moved by 0.10 eV (root mean square; 12% of their mean), and most where the defect rearranges the film widely. Nine more had saddles whose filled level lay over r²SCAN's conduction edge or within 0.3 eV of it, and at least four of those ionised. Even with their electrons kept at the defect, the nine fell by 25% on average (17% in HSE06 at those structures), and two by over 75%. ", "lab_check": "Nothing that this method gives for defects in this film has been checked against measurements. Against six measured amorphous oxides with Sn or Mg, HSE06's gaps were on average 31% too narrow, and HISS's and DD-PBE0's 12 and 15% off (root mean squares). What follows is of the same method in oxides of In, Ga and Zn alone. We found no measured barrier or rate that is known to be this defect's, so these values are unchecked. Models of films' anneals and transistors' drift that were built on like calculations have missed their tests against measurements.", "cell": {"atoms": "In33 Al11 Zn22 O88", "side_Å": 12.41, "film's_density_g/cm³": 5.88}, "site": "cell 6, site 139 (InAlZn2), an O that was chosen at random, apart from its cell's others", "charges": [{"charge": "+2", "start": {"vacant_O_site_in_the_perfect_film,_which_isn't_the_chosen_one": {"its_metals_(and_how_many_O_each_has)": "Zn at 1.98 Å (4 O), In at 2.19 Å (6 O), In at 2.28 Å (5 O), In at 2.54 Å (6 O)", "Bader_charge_e": -1.28, "electron's_potential_energy_over_the_mean_at_O_eV": 0.12}}, "search": "20 relaxations at neighbouring places, 50 NEBs and 48 saddles", "hops": [{"hop": "the vacancy moves", "saddles_on_the_way": 2, "at_the_highest": "a rearrangement on the way", "film's_change": {"furthest_move": "O by 1.81 Å", "move_over_0.5_Å": "5 O and 1 In", "bonds_broken": "4 In–O and 1 Zn–O", "bonds_made": "3 In–O"}, "saddle": {"its_unstable_mode_moves_most": "In", "moving_O's_metals": "Zn at 2.03 Å (4 O), In at 2.09 Å (5 O), In at 2.24 Å (6 O), In at 2.63 Å (6 O)", "atoms_within_3.5_Å_of_the_moving_O_xyz": "O 0.00 0.00 0.00; Zn 1.85 -0.83 -0.04; In -1.77 1.09 -0.26; In -0.55 -1.80 1.21; In 1.47 2.13 0.46; In -0.40 -1.21 -2.33; O 1.78 -0.80 -1.98; O -1.44 1.67 1.83; O -0.31 -2.80 -0.92; O -2.38 -0.39 -1.85; O 2.88 0.59 0.84; O 1.74 -2.32 1.19; O -2.67 -1.37 1.20; O -0.25 -1.11 3.16; O -0.29 0.74 -3.33; O 1.91 2.37 -1.61; O -1.56 2.66 -1.54; Zn 1.73 0.90 -2.85", "imaginary_wavenumber_cm⁻¹": 86}, "end": {"metals_about_the_emptied_site": "In3"}, "end_over_the_start_eV": {"r²SCAN": 0.06, "HSE06": -0.01, "DD-PBE0": -0.01, "HISS": -0.04, "HSE06, relaxed": -0.01}, "barrier_eV": {"r²SCAN": 0.38, "HSE06": 0.34, "DD-PBE0": 0.34, "HISS": 0.26, "HSE06, relaxed": 0.34}, "barrier's_range_across_methods": {"eV": 0.11, "percent_of_their_mean": 33}, "zero-point_change_eV": 0.03, "other_saddles_that_slow_it": [{"over_r²SCAN's_highest_eV": {"r²SCAN": -0.07, "HSE06": -0.09, "DD-PBE0": -0.1, "HISS": -0.14}, "imaginary_wavenumber_cm⁻¹": 64, "zero-point_change_eV": 0.07, "prefactor_THz": {"100 °C": 0.048, "250 °C": 0.067, "400 °C": 0.077}}], "rates": {"100 °C": {"prefactor_THz": 0.76, "log10_of_the_rate_per_second": {"r²SCAN": 6.3, "HSE06": 6.9, "DD-PBE0": 7.1, "HISS": 8.2, "HSE06, relaxed": 7.0}, "range_in_decades": 1.9}, "250 °C": {"prefactor_THz": 0.92, "log10_of_the_rate_per_second": {"r²SCAN": 7.7, "HSE06": 8.2, "DD-PBE0": 8.3, "HISS": 9.2, "HSE06, relaxed": 8.2}, "range_in_decades": 1.5}, "400 °C": {"prefactor_THz": 1.0, "log10_of_the_rate_per_second": {"r²SCAN": 8.5, "HSE06": 8.8, "DD-PBE0": 8.9, "HISS": 9.7, "HSE06, relaxed": 8.9}, "range_in_decades": 1.2}}, "notes": ["Its rates count the other saddle given too, while the barrier and the prefactor beside them are those of r²SCAN's highest alone. A height over it is from single points at both saddles, as the search left them, with spin tested only at a narrow gap. Relaxed HSE06 takes HSE06's."]}, {"hop": "the vacancy moves", "saddles_on_the_way": 3, "at_the_highest": "a rearrangement on the way", "film's_change": {"furthest_move": "O by 1.71 Å", "move_over_0.5_Å": "2 O, 1 Al, 3 In and 2 Zn", "bonds_broken": "3 In–O, 1 Al–O and 2 Zn–O", "bonds_made": "3 In–O, 1 Al–O and 3 Zn–O"}, "saddle": {"its_unstable_mode_moves_most": "Al", "moving_O's_metals": "Zn at 1.99 Å (4 O), Zn at 2.05 Å (4 O), In at 2.16 Å (5 O)", "atoms_within_3.5_Å_of_the_moving_O_xyz": "O 0.00 0.00 0.00; Zn 1.44 1.34 -0.30; Zn 0.37 -1.65 -1.17; In -2.10 -0.47 0.16; Al 0.82 -0.64 2.17; O 0.81 -2.18 1.40; O -1.35 -2.45 -0.65; O -0.75 -0.19 2.77; O 0.97 1.78 -2.21; O -0.49 -0.80 -2.92; O 1.95 0.74 2.33; In -0.89 1.22 -2.91; O 1.19 3.13 0.72; O 3.36 0.95 -0.25", "imaginary_wavenumber_cm⁻¹": 193}, "end": {"metals_about_the_emptied_site": "InAlZn2"}, "end_over_the_start_eV": {"r²SCAN": 0.39, "HSE06": 0.36, "DD-PBE0": 0.36, "HISS": 0.33, "HSE06, relaxed": 0.36}, "barrier_eV": {"r²SCAN": 0.68, "HSE06": 0.64, "DD-PBE0": 0.63, "HISS": 0.56, "HSE06, relaxed": 0.64}, "barrier's_range_across_methods": {"eV": 0.12, "percent_of_their_mean": 19}, "zero-point_change_eV": 0.02, "rates": {"100 °C": {"prefactor_THz": 0.76, "log10_of_the_rate_per_second": {"r²SCAN": 2.7, "HSE06": 3.3, "DD-PBE0": 3.4, "HISS": 4.3, "HSE06, relaxed": 3.3}, "range_in_decades": 1.6}, "250 °C": {"prefactor_THz": 0.88, "log10_of_the_rate_per_second": {"r²SCAN": 5.4, "HSE06": 5.8, "DD-PBE0": 5.9, "HISS": 6.6, "HSE06, relaxed": 5.8}, "range_in_decades": 1.2}, "400 °C": {"prefactor_THz": 0.93, "log10_of_the_rate_per_second": {"r²SCAN": 6.9, "HSE06": 7.2, "DD-PBE0": 7.3, "HISS": 7.8, "HSE06, relaxed": 7.2}, "range_in_decades": 0.9}}}, {"hop": "the vacancy moves", "saddles_on_the_way": 3, "film's_change": {"furthest_move": "O by 1.88 Å", "move_over_0.5_Å": "4 O, 1 In and 2 Zn", "bonds_broken": "3 In–O and 3 Zn–O", "bonds_made": "1 In–O and 2 Zn–O"}, "saddle": {"its_unstable_mode_moves_most": "O", "moving_O's_metals": "In at 2.05 Å (5 O), In at 2.18 Å (6 O)", "atoms_within_3.5_Å_of_the_moving_O_xyz": "O 0.00 0.00 0.00; In 0.58 -1.76 -0.88; In -1.68 1.37 0.29; Zn 1.70 2.02 0.11; O -0.19 2.85 -0.52; O -0.89 1.66 2.23; O 1.82 -1.57 1.68; In -0.25 -2.07 2.22; O -0.85 -1.83 -2.43; Al 1.79 -0.15 2.70; O 2.80 -1.41 -0.96; O 2.19 1.39 2.01; O -2.33 1.42 -1.83; O -0.14 -3.27 0.53; Zn -1.69 -0.12 -2.91; O -3.34 0.06 0.55", "imaginary_wavenumber_cm⁻¹": 130}, "end": {"metals_about_the_emptied_site": "In3Zn"}, "end_over_the_start_eV": {"r²SCAN": 0.5, "HSE06": 0.55, "DD-PBE0": 0.55, "HISS": 0.5, "HSE06, relaxed": 0.54}, "barrier_eV": {"r²SCAN": 0.78, "HSE06": 0.79, "DD-PBE0": 0.79, "HISS": 0.72, "HSE06, relaxed": 0.79}, "barrier's_range_across_methods": {"eV": 0.07, "percent_of_their_mean": 10}, "zero-point_change_eV": 0.06, "rates": {"100 °C": {"prefactor_THz": 0.15, "log10_of_the_rate_per_second": {"r²SCAN": 0.7, "HSE06": 0.5, "DD-PBE0": 0.6, "HISS": 1.5, "HSE06, relaxed": 0.6}, "range_in_decades": 1.0}, "250 °C": {"prefactor_THz": 0.21, "log10_of_the_rate_per_second": {"r²SCAN": 3.8, "HSE06": 3.7, "DD-PBE0": 3.7, "HISS": 4.4, "HSE06, relaxed": 3.8}, "range_in_decades": 0.7}, "400 °C": {"prefactor_THz": 0.24, "log10_of_the_rate_per_second": {"r²SCAN": 5.6, "HSE06": 5.5, "DD-PBE0": 5.5, "HISS": 6.0, "HSE06, relaxed": 5.5}, "range_in_decades": 0.6}}}]}, {"charge": "0", "start": {"vacant_O_site_in_the_perfect_film": {"its_metals_(and_how_many_O_each_has)": "Al at 1.81 Å (4 O), Zn at 2.03 Å (4 O), Zn at 2.04 Å (4 O), In at 2.36 Å (6 O)", "Bader_charge_e": -1.44, "electron's_potential_energy_over_the_mean_at_O_eV": -0.12}, "trapped_electrons": {"of_the_highest_filled_level": "Zn with 2 O has 26% (and gains 0.64 e), Zn with 3 O has 22% (and gains 0.51 e)", "closest_of_those_metals": "Zn–Zn at 2.39 Å, against 3.47 in the perfect film"}}, "search": "13 relaxations at neighbouring places, 14 NEBs and 13 saddles", "ionising": "It can give electrons to the conduction band. In r²SCAN the lowest such way found has its top 0.17 eV over the start. That is only an upper bound, and has no rate, since the band lies well over its true edge at this k-point.", "hops": "None with a converged saddle and its electrons trapped all the way was found within about 3.5 eV, which doesn't show that there is none.", "notes": ["The search went on past any minimum in which its electrons stayed on the same two metals, or in the same lone pair of a Sn, Sb or Ge, and counted that as its own site."]}], "note_on_the_runs": "A run of rough relaxations has up to four, with the time of all and the steps of the longest.", "run_times": ["rough r²SCAN relaxations of a search, in our DFT code, 11 runs (153 atoms): 61 to 1,694 s each on 4 vCPUs (AMD EPYC, Intel Xeon).", "rough r²SCAN bands, with their saddles and descents, in our DFT code, 64 runs (153 atoms): 135 to 2,111 s each on 4 vCPUs (AMD EPYC, Intel Xeon).", "r²SCAN saddle search and single point, in our DFT code, 4 runs (153 atoms): 524 to 767 s each on 8 vCPUs (Intel Xeon).", "single points in HSE06, DD-PBE0, HISS, with the search for lower states, in our DFT code, 4 runs (153 atoms): 35 to 63 s each on one H100.", "HSE06 saddle search and single point, in our DFT code, 3 runs (153 atoms): 29 to 31 s each on one H100.", "r²SCAN relaxation and single point, in our DFT code, 3 runs (153 atoms): 414 to 557 s each on 8 vCPUs (Intel Xeon).", "single points in HSE06, DD-PBE0, HISS, with the search for lower states, in our DFT code, 2 runs (153 atoms): 1,076 to 2,275 s each on 16 vCPUs (Intel Xeon).", "HSE06 relaxation and single point, in our DFT code (153 atoms): 363 s on 16 vCPUs (AMD EPYC).", "the whole cell's rough r²SCAN force constants, by finite differences, in our DFT code, 5 runs (153 atoms): 148 to 242 s each on one H100.", "HSE06 relaxation and single point, in our DFT code, 2 runs (153 atoms): 20 to 41 s each on one H100.", "single points in r²SCAN, HSE06, DD-PBE0, HISS, with the search for lower states, in our DFT code, 2 runs (153 atoms): 37 to 64 s each on one H100."]}